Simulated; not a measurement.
{"material": "P-6m2 NbN(10-10) on R-3m CuAlO₂(01-12)", "family": "metals on semiconductors and insulators", "design": {"substrate": "CuAlO2", "film": "NbN P-6m2", "fit": 1}, "method": "One abrupt interface between two stoichiometric slabs in vacuum, at 0 K, with the film strained to the substrate. Indices are on the axes of each space group's standard setting. Each crystal was relaxed beforehand in r²SCAN+rVV10 in VASP. The learned potential PET-MAD ranked its faces and endings, and with D3 chose the arrangement, and but for magnetic metals and some other magnets set the film's thinning and inner displacements and each slab's far face, which DFT holds as they are. r²SCAN+rVV10 in our DFT code (PAW, 480 eV, dipole correction) relaxed up to 6 Å on each side of the interface, and the same atoms of each slab alone, for up to three pairs of endings. The values are those of the pair with the highest work of separation less the cost of its two cuts, which is the potential's less what the bare slabs gain in DFT. Band edges are those of the unstrained bulk crystals in HSE06, plus any spin–orbit shift from r²SCAN in VASP, lined up by the atoms' potentials in each slab's middle, and followed to the interface along any field there.", "check_against_measurements": {"summary": "The barriers were compared with published measurements on 249 pairs, whatever face was measured and with a pair's two barriers related by its measured gap, and were 0.45 eV off for electrons and 0.53 for holes (root mean square), with the largest misses on wide gaps. Their differences between two substrates under one metal beat predicting none, though for electrons only narrowly without the gaps of over 5 eV, but those between two metals on one substrate didn't: they were 0.44 eV off against 0.38, though 70% of those measured at 0.2 eV or more had the right sign. The works were compared with those of 62 pairs, mostly from liquid drops on ceramics or glass and then raised by 28% (the median by which the solid metals' calculated surface energies exceed their liquids' measured surface tensions), and were 0.76 J/m² too high on average, most of all on nitrides, SiC and diamond, and their differences were worse than predicting none (1.04 against 0.54 J/m²). The dipole is unchecked. Where two metals' barriers were calculated to differ by 0.65 eV or more, the measured difference was typically a third of that, so a ranking of metals is the calculation's, and may not hold in real contacts. The 25 electron barriers that were calculated at 0.6 eV or less, with 1.5 eV or more for holes, were 0.5 eV too low on average. About a fifth of the library was added after this comparison: most of its magnets, ordered alloys and semimetals, every crystal of over 24 atoms, and those with Pr, Nd or a noble gas. Eleven electron barriers with those metals, seven of them Cr's, were then 0.77 eV off, or 0.43 without Cr on BN, which was 2.2 eV too low. Three more were stopped unfinished.", "properties": {"electron barrier": {"bar": "missed, with an error in a change of substrate of 0.63 eV, against a bar of 0.40 and 1.31 for predicting no change", "least_change_taken_as_resolved": "0.65 eV"}, "hole barrier": {"bar": "missed, with an error in a change of substrate of 0.80 eV, against a bar of 0.40 and 1.71 for predicting no change", "least_change_taken_as_resolved": "0.8 eV"}}, "failed": {"a barrier's change between two metals on one substrate": "an error of 0.44 eV, against a bar of 0.40 and 0.38 for predicting no change", "work of separation": "an error in a change of 1.04 J/m², against a bar of 0.45 and 0.54 for predicting no change"}}, "warnings": ["Nothing tests how far the two crystals would react in time, or whether this interface could be grown. Other faces, endings or oxygen contents can give very different values."], "caution": "Some of these results are doubtful; see the notes after them.", "substrate": {"formula": "CuAlO2", "space_group": "R-3m", "lattice_lengths_A": [2.834, 2.834, 16.945], "face": "(01-12)", "cells_in_the_ending": 1, "outer_planes_before_relaxing": "O, CuAl at 0.5 Å, O at 1.0 Å, O at 2.4 Å", "on_the_relaxed_bare_face": "each element's outermost atom lies at a depth of 0.0 Å for O, 0.5 Å for Cu and 0.6 Å for Al", "hse06_gap_eV": 3.5, "r2scan_rvv10_gap_without_spin_orbit_coupling_eV": 2.24, "spin_orbit_coupling_included": true, "bare_ionisation_energy_eV": 5.93, "bare_electron_affinity_eV": 2.43}, "film": {"formula": "NbN", "space_group": "P-6m2", "lattice_lengths_A": [2.948, 2.948, 2.873], "face": "(10-10)", "cells_in_the_ending": 1, "outer_planes_before_relaxing": "N, Nb at 0.9 Å, N at 2.6 Å", "on_the_relaxed_bare_face": "each element's outermost atom lies at a depth of 0.0 Å for N and 0.6 Å for Nb", "note": "The lattice lengths are the unstrained crystal's, and the bare levels the strained film's.", "bare_work_function_eV": 5.67}, "fit": "2 cells of NbN(10-10) on 1 of CuAlO₂(01-12), with [0001] along [2-1-10], in 16.7 Å² and 52 atoms; the film is strained by −0.3% and −1.3% in the plane and +0.5% along its normal", "values": {"electron_barrier_eV": 2.53, "hole_barrier_eV": 0.96, "work_of_separation_J_per_m2": 2.03, "shortest_distance_across_A": 2.0, "interface_dipole_eV": 0.7}, "standard_errors": {}, "definitions": {"electron_barrier_eV": "The substrate's conduction edge less the Fermi level.", "hole_barrier_eV": "The Fermi level less the substrate's valence edge.", "work_of_separation_J_per_m2": "The energy to part the interface into two relaxed slabs, with the film still strained.", "shortest_distance_across_A": "The shortest distance between an atom of the substrate and one of the film.", "interface_dipole_eV": "How far joining raises the film's levels against the substrate's, from where a common vacuum level puts them."}, "search": ["the learned potential PET-MAD, with D3's dispersion, relaxed 32 placings, and has a work of separation of 2.08 J/m² for this one", "CuAlO₂ ends, before relaxing and in one cell of its face, in O, CuAl at 0.5 Å, O at 1.0 Å, O at 2.4 Å", "NbN ends, before relaxing and in one cell of its face, in N, Nb at 0.9 Å, N at 2.6 Å"], "other_endings": [], "bonding": "shortest distance across 2.00 Å (N–Al, the film's atom first); contacts within 1.17 times their covalent radii and 0.7 Å of both atoms' shortest: N–Al 6.0 per nm² at 2.00 Å, Nb–O 6.0 per nm² at 2.21 Å, Nb–Cu 6.0 per nm² at 3.12 Å", "structure": {"cell_A": [[2.834, 0.0, 0.0], [0.0, 5.881, 0.0], [0.0, 0.0, 43.2]], "symbols": "O Cu Al O O Cu Al O O Cu Al O O Cu Al O O Cu Al O O Cu Al O O Cu Al O O Cu Al O Nb N Nb N Nb N Nb N Nb N Nb N Nb N Nb N Nb N Nb N", "substrate_atoms": 32, "positions_from_the_learned_potential_A": [[1.42, 2.82, 6.62], [1.42, 1.03, 7.11], [2.83, 3.79, 7.19], [1.42, 5.09, 7.53], [2.83, 3.54, 9.02], [0.0, 1.75, 9.49], [1.42, 4.71, 9.46], [2.83, 5.85, 9.97], [1.42, 4.25, 11.32], [1.42, 2.47, 11.83], [0.0, 5.41, 11.83], [1.42, 0.68, 12.35], [0.0, 4.94, 13.67], [0.0, 3.15, 14.18], [1.42, 0.21, 14.18], [0.0, 1.36, 14.7], [1.42, 5.62, 16.02], [1.42, 3.83, 16.54], [0.0, 0.89, 16.54], [1.42, 2.04, 17.06], [0.0, 0.42, 18.38], [0.0, 4.51, 18.9], [1.42, 1.57, 18.9], [2.83, 2.73, 19.4], [1.42, 1.12, 20.74], [1.42, 5.22, 21.27], [2.83, 2.29, 21.26], [1.42, 3.43, 21.75], [2.83, 1.84, 23.11], [0.0, 0.04, 23.53], [1.42, 3.0, 23.64], [2.83, 4.14, 24.02], [2.83, 1.27, 36.58], [1.41, 2.74, 35.72], [2.83, 2.74, 34.03], [1.41, 4.21, 33.17], [2.83, 1.28, 31.46], [1.42, 2.75, 30.6], [0.0, 2.75, 28.89], [1.42, 4.2, 28.02], [2.83, 4.21, 26.22], [1.42, 2.66, 25.6], [2.83, 4.21, 36.58], [1.41, 5.68, 35.72], [2.83, 5.68, 34.03], [1.41, 1.27, 33.17], [2.83, 4.22, 31.46], [1.42, 5.69, 30.6], [0.0, 5.68, 28.89], [1.42, 1.28, 28.08], [2.83, 1.24, 26.35], [1.42, 5.74, 25.69]], "relaxed_positions_A": [[1.42, 2.82, 6.62], [1.42, 1.03, 7.11], [2.83, 3.79, 7.19], [1.42, 5.09, 7.53], [2.83, 3.54, 9.02], [0.0, 1.75, 9.49], [1.42, 4.71, 9.46], [2.83, 5.85, 9.97], [1.42, 4.25, 11.32], [1.42, 2.47, 11.83], [0.0, 5.41, 11.83], [1.42, 0.68, 12.35], [0.0, 4.94, 13.67], [0.0, 3.15, 14.18], [1.42, 0.21, 14.18], [0.0, 1.36, 14.7], [1.42, 5.62, 16.02], [1.42, 3.83, 16.54], [0.0, 0.89, 16.54], [1.42, 2.04, 17.06], [0.0, 0.42, 18.38], [0.0, 4.51, 18.9], [1.42, 1.57, 18.9], [2.83, 2.73, 19.41], [1.42, 1.12, 20.74], [1.42, 5.22, 21.26], [2.83, 2.28, 21.26], [1.42, 3.43, 21.75], [2.83, 1.83, 23.11], [-0.0, 0.02, 23.48], [1.42, 3.0, 23.64], [2.83, 4.14, 24.02], [2.83, 1.26, 36.59], [1.41, 2.72, 35.73], [2.83, 2.73, 34.05], [1.41, 4.2, 33.18], [2.83, 1.26, 31.47], [1.42, 2.73, 30.62], [-0.0, 2.74, 28.9], [1.42, 4.19, 28.01], [2.83, 4.19, 26.23], [1.42, 2.65, 25.61], [2.83, 4.2, 36.59], [1.41, 5.66, 35.73], [2.83, 5.67, 34.05], [1.41, 1.26, 33.18], [2.83, 4.2, 31.47], [1.42, 5.67, 30.62], [-0.0, 5.66, 28.9], [1.42, 1.26, 28.08], [2.83, 1.23, 26.35], [1.42, 5.72, 25.72]], "largest_force_eV_per_A": 0.04}, "notes_on_the_results": {"known_limit": "Against measurements of liquid metals on crystals with a gap, this method's works of separation did worse than predicting no change. They are those of ideal, clean faces, and can be many times the measured ones, above all on diamond, SiC and nitrides. Our DFT code often warns that a k-mesh, which is shifted off Γ, lacks the crystal's symmetry. For 107 bulk crystals with that warning, the HSE06 gaps were within 0.1 eV of VASP's. Its effect on the slabs is untested. "}, "run_times": ["structure search with the learned potential PET-MAD and D3 (52 atoms): 83 s on 16 vCPUs (AMD EPYC).", "r²SCAN+rVV10 potentials and edges of a bulk crystal in our DFT code (4 atoms): 5 s on 16 vCPUs (AMD EPYC).", "HSE06 band edges of a bulk crystal in our DFT code (4 atoms): 6 s on 16 vCPUs (AMD EPYC).", "r²SCAN+rVV10 relaxation of a slab in our DFT code, 3 runs (20 to 52 atoms): 34 to 195 s each on 16 vCPUs (Intel Xeon).", "r²SCAN+rVV10 single point of a slab in our DFT code, 3 runs (20 to 52 atoms): 23 to 87 s each on 16 vCPUs (Intel Xeon)."]}